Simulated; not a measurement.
{"series": "Se at the Σ9 (221)[1-10] symmetric tilt boundary of fcc metals", "what_changes": "the host", "about": "These values are gathered from the members' own records, and the series may have further members that aren't given here. A pair of members is compared in the methods that have both. The methods disagree on it if two put it in opposite orders, each by more than any stated margin, and it's otherwise too close to tell if one is within that margin. Signs are counted likewise. A percentage is null where the mean size is within the margin. Agreement between methods doesn't show that they're right.", "quantities": [{"quantity": "segregation energy, in eV: the guest's lowest form at the boundary less its lowest in the bulk, so negative where it's bound", "methods_and_checks": [{"for": ["Ni"], "about": "In our tests on 14 cases in metals, twice the area moved the lowest segregation energy by 0.04 eV on average (6% of the mean size, and at most 0.20 eV), and the change in the work of separation by 0.05 eV on average (5% of the mean size, and at most 0.39 eV). Harder searches on other potentials found a form over 0.05 eV lower, in the bulk or at the boundary, in none of 40 random cases, and on the faces in 1 of 40. This sort missed its lab check, of segregation energies in metals. Differences between guests' enthalpies in one metal were off by 0.43 eV, or 139% of their measured size. The median of three of our higher-energy boundaries stood for a polycrystal. Ours is the lowest site's energy at 0 K, while a measurement is made hot, and averages over many sites."}, {"for": ["Cu"], "about": "r²SCAN relaxations, from a learned potential's search, with the other methods as single points on those structures, scaled to their own lattices. They're at 0 K, with one guest in a small periodic cell. In our tests on 14 cases in metals, twice the area moved the lowest segregation energy by 0.04 eV on average (6% of the mean size, and at most 0.20 eV), and the change in the work of separation by 0.05 eV on average (5% of the mean size, and at most 0.39 eV). Harder searches on other potentials found a form over 0.05 eV lower, in the bulk or at the boundary, in none of 40 random cases, and on the faces in 1 of 40. This sort missed its lab check, of segregation energies in metals. Differences between guests' enthalpies in one metal were off by 0.43 eV, or 139% of their measured size. The median of three of our higher-energy boundaries stood for a polycrystal. Ours is the lowest site's energy at 0 K, while a measurement is made hot, and averages over many sites."}], "members": [{"member": "Ni"}, {"member": "Cu", "r²SCAN": -0.64, "PBEsol": -0.56, "RPBE": -0.49}]}, {"quantity": "change in the ideal work of separation, in eV for each guest, when the boundary is parted into two free faces, with the guest in its lowest form on or just under either face", "methods_and_checks": [{"for": ["Ni"], "about": "In our tests on 14 cases in metals, twice the area moved the lowest segregation energy by 0.04 eV on average (6% of the mean size, and at most 0.20 eV), and the change in the work of separation by 0.05 eV on average (5% of the mean size, and at most 0.39 eV). Harder searches on other potentials found a form over 0.05 eV lower, in the bulk or at the boundary, in none of 40 random cases, and on the faces in 1 of 40. This sort passed its lab check, of the sign of a guest's effect on cohesion in metals. Most of those measurements are loose, and the size of the change is unchecked."}, {"for": ["Cu"], "about": "r²SCAN relaxations, from a learned potential's search, with the other methods as single points on those structures, scaled to their own lattices. They're at 0 K, with one guest in a small periodic cell. In our tests on 14 cases in metals, twice the area moved the lowest segregation energy by 0.04 eV on average (6% of the mean size, and at most 0.20 eV), and the change in the work of separation by 0.05 eV on average (5% of the mean size, and at most 0.39 eV). Harder searches on other potentials found a form over 0.05 eV lower, in the bulk or at the boundary, in none of 40 random cases, and on the faces in 1 of 40. This sort passed its lab check, of the sign of a guest's effect on cohesion in metals. Most of those measurements are loose, and the size of the change is unchecked."}], "members": [{"member": "Ni"}, {"member": "Cu", "r²SCAN": -2.06, "PBEsol": -1.87, "RPBE": -1.74}]}]}